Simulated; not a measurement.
{"reaction": "RhH2Cl + BH3 → RhH3 + BH2Cl", "what": "Exchange of ligands in the gas: Cl on Rh changes places with H on the B of BH3.", "about": "One reaction of two uncharged molecules in the gas. The first is a precursor for atomic layer or chemical vapour deposition, a fragment of one or the product of its earlier exchanges, and the other a co-reactant, etchant, by-product or radical that it may meet. Such reactions run where doses overlap, and are only analogues of those on a surface. The reaction was listed by rule, so the same pair may react faster in another way, and its molecules may never have been made. Each is taken as a monomer, though some, such as BH3 and many of Al's, dimerise. Formulas show which atoms are joined, and no multiple bonds.", "method": {"program": "PySCF 2.15.1, in Gaussian basis sets with density fitting. Elements beyond Kr have scalar-relativistic core potentials, and lighter ones no relativity.", "search": "The learned potential OrbMol-v2 searched each molecule's shapes, conformers and spins. It sought the path from random guesses with the bonds half made, and by drawing the free molecules together, and followed each saddle down on both sides. Isomers of one complex are taken to interconvert freely.", "structures": "The lowest few forms of each molecule and the lowest path's saddles were relaxed in ωB97X-D3(BJ), in def2-TZVP with def2-SVP on C and H. So were that path's intermediates, and the reactants' complex and the deepest one where the potential binds them by over 34 kJ/mol, in one whole spin. That functional also gave the harmonic vibrations (by finite differences), the dipoles, the Mayer bond orders and the Hirshfeld charges, whose free atoms are spherical, spin-restricted Hartree–Fock ones.", "energies": "Single points on those structures in def2-TZVPD, with no counterpoise correction. ωB97M-V is the main method, and each molecule has the spin that is lowest in it. Open shells are unrestricted, and so is a singlet saddle, pair's complex or molecule with a partly filled d shell, where ωB97X-D3(BJ) finds that lower. Those states were tested for stability only in that functional, from which the others start. The d⁰ molecules of Cr, Ru and Os were tested too, unless a doubt says otherwise, but are taken as open shells only where all four functionals prefer that by 8 kJ/mol or more, since exact exchange favours it. Other singlet molecules are restricted and untested. r²SCAN has no exact exchange, and usually puts barriers too low. Spin–orbit coupling is left out, but for the levels of free O, OH and halogen atoms, which are from separate first-order PBE0 runs in our DFT code.", "CCSD(T)": "On restricted Hartree–Fock orbitals with a frozen core, in def2-TZVPP, plus MP2's change on going to def2-QZVPP. It isn't extrapolated to a complete basis. Transition metals' outer s and p shells, and the d shells of Ga to Br and In to I, are correlated in these valence bases with no counterpoise correction, which overbinds their saddles and complexes (by up to 26 kJ/mol, or 39%, in a few tests in MP2).", "thermal_terms": "Ideal gases at 1 bar, of rigid rotors with unscaled harmonic vibrations, each in one conformer. The entropy of modes under about 100 cm⁻¹ is damped by Grimme's formula. All the methods share these terms."}, "known_errors": ["Against measurements on small molecules, ωB97M-V missed three of our five marks. Its reaction enthalpies are off by 7 kJ/mol on average (8%) in 27 cases with no transition metal, which passed, and by 20 (24%) in 14 with one, which missed. Its 16 rates of abstraction are off threefold on average, which passed. Its 12 other rates are off twentyfold, and their changes between like cases by 106%, which missed. The worst are its only two of transition metals: Ti(NMe2)4 with NH3 is ten million times too slow, for no known reason, and Fe(CO)4 with H2, which changes spin, 20,000 times too fast. Its 20 activation energies are off by 7 kJ/mol (42%), which missed. In that order CCSD(T), which lacks that Ti case, is off by 6%, 16%, elevenfold, eightfold and 21%. Four more cases have no calculated rate. Nearly all the rates are of silanes and germanes, and none is of Mo, W, Ru, Rh or Ir, nor of an exchange between centres, a silylation, an addition to an oxo or a transfer of O.", "In 47 random cases with a rate, most of them small, a separate search from other random starts gave one over ten times higher in 1 (2%), by 300,000 times, and over ten times lower in 2.", "DFT refines only the potential's lowest saddle for a stage, unless that fails. "], "molecules": {"RhH2Cl": {"spin": "singlet", "reacting_bonds": ["Rh–Cl 2.18 Å, order 1.04"], "charges_e": ["Rh +0.34"], "dipole_D": 3.88, "symmetry_number": 1}, "BH3": {"spin": "singlet", "reacting_bonds": ["B–H 1.20 Å, order 0.98"], "charges_e": ["B +0.18"], "dipole_D": 0.0, "symmetry_number": 6}, "RhH3": {"spin": "singlet", "reacting_bonds": ["Rh–H 1.51 Å, order 0.96"], "charges_e": ["Rh +0.23"], "dipole_D": 2.83, "symmetry_number": 3}, "BH2Cl": {"spin": "singlet", "reacting_bonds": ["B–Cl 1.74 Å, order 1.32"], "charges_e": ["B +0.17"], "dipole_D": 0.64, "symmetry_number": 2}}, "reaction_enthalpy_at_298_K_kJ_mol": {"ωB97M-V": -61.8, "PW6B95-D3(BJ)": -62.2, "PBE0-D3(BJ)": -67.2, "r²SCAN-D4": -64.8, "CCSD(T)": -65.9, "range": "5.4 kJ/mol, 8% of their mean size", "signs": "agree"}, "of_which_zero_point_kJ_mol": -0.2, "reaction_entropy_at_298_K_J_mol_K": -0.2, "ωB97M-V_reaction_free_energy_at_1_bar_kJ_mol": {"100 °C": -61.7, "200 °C": -61.5, "300 °C": -61.3, "400 °C": -61.1}, "paths": [{"whole_spin": "singlet", "tries": 64, "path": "The lowest found, which DFT didn't confirm whole, so it has no rate. A lower one may exist.", "stages": [{"no_saddle_in_DFT": "The potential has one between the reactants' complex and the products' complex. DFT converged one from it, but its descents didn't reach those minima.", "electronic_energy_of_the_potentials_saddle_over_the_free_reactants_kJ_mol": {"ωB97M-V": -106.2, "PW6B95-D3(BJ)": -108.1, "PBE0-D3(BJ)": -122.9, "r²SCAN-D4": -136.7, "range": "30.5 kJ/mol, 26% of their mean size", "signs": "agree"}}], "lowest_complexes_found": [{"what": "the products' complex", "enthalpy_over_the_free_reactants_at_298_K_kJ_mol": {"ωB97M-V": -179.0, "PW6B95-D3(BJ)": -183.8, "PBE0-D3(BJ)": -197.5, "r²SCAN-D4": -212.5, "range": "33.5 kJ/mol, 17% of their mean size", "signs": "agree"}, "entropy_at_298_K_J_mol_K": -145.5, "parting": ["Rh–Cl 2.59 Å, order 0.28", "B–H 2.05 Å, order 0.12"], "forming": ["Rh–H 1.51 Å, order 0.83", "B–Cl 1.83 Å, order 1.01"], "other_bonds_between_the_two": ["Rh–B 2.02 Å, order 0.73", "Rh–H 1.93 Å, order 0.22"], "charge_on_the_first_reactants_atoms_e": 0.07}, {"what": "the reactants' complex", "enthalpy_over_the_free_reactants_at_298_K_kJ_mol": {"ωB97M-V": -166.7, "PW6B95-D3(BJ)": -173.1, "PBE0-D3(BJ)": -185.2, "r²SCAN-D4": -196.5, "range": "29.8 kJ/mol, 17% of their mean size", "signs": "agree"}, "entropy_at_298_K_J_mol_K": -140.1, "parting": ["Rh–Cl 2.23 Å, order 0.95", "B–H 1.39 Å, order 0.51"], "forming": ["Rh–H 1.67 Å, order 0.44", "B–Cl 4.09 Å, order 0.05"], "other_bonds_between_the_two": ["Rh–B 2.04 Å, order 0.68", "H–B 1.64 Å, order 0.27"], "charge_on_the_first_reactants_atoms_e": 0.1}]}], "doubts": ["Some of these results are doubtful; see the notes after them."], "notes_on_the_results": {"doubts": ["In DFT a singlet complex of the two, or a descent from their saddle, relaxed to a form with a new H–H bond, which isn't listed. So the pair may lose H2 instead of giving these products.", "At 100 °C and 1 bar a complex's free energy in ωB97M-V is 63 kJ/mol under both the free reactants' and the products'. So once collisions have cooled it the pair can be held there."]}, "run_times": ["search over shapes, conformers and spins, with the learned potential OrbMol-v2, 4 runs (4 atoms): 12 to 20 s each on 4 vCPUs (AMD EPYC).", "ωB97X-D3(BJ) relaxations and vibrations, and single points in four functionals, in PySCF, 2 runs (4 atoms): 131 to 436 s each on 16 vCPUs (AMD EPYC).", "ωB97X-D3(BJ) relaxations and vibrations, and single points in four functionals, in PySCF, 2 runs (4 atoms): 14 to 18 s each on 4 vCPUs (AMD EPYC).", "search for a reaction's path, with the learned potential OrbMol-v2 (8 atoms): 138 s on 16 vCPUs (Intel Xeon).", "ωB97X-D3(BJ) saddle search and vibrations, and single points in four functionals, in PySCF (8 atoms): 2,057 s on 4 vCPUs (AMD EPYC).", "ωB97X-D3(BJ) relaxation of a complex, its vibrations, and single points in four functionals, in PySCF, 2 runs (8 atoms): 321 to 324 s each on 4 vCPUs (AMD EPYC).", "CCSD(T) in a triple-zeta basis, and MP2 in that and a quadruple-zeta one, in PySCF, 4 runs (4 atoms): 5 to 71 s each on 4 vCPUs (AMD EPYC)."]}